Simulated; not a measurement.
{"material": "P4/mmm TiAl(110) on P6₃mc ZnS(10-10) [4H polytype]", "family": "metals on semiconductors and insulators", "design": {"substrate": "ZnS P6_3mc", "film": "TiAl", "fit": 1}, "method": "One abrupt interface between two stoichiometric slabs in vacuum, at 0 K, with the film strained to the substrate. Indices are on the axes of each space group's standard setting. Each crystal was relaxed beforehand in r²SCAN+rVV10 in VASP. The learned potential PET-MAD ranked its faces and endings, and with D3 chose the arrangement, and but for magnetic metals and some other magnets set the film's thinning and inner displacements and each slab's far face, which DFT holds as they are. r²SCAN+rVV10 in our DFT code (PAW, 480 eV, dipole correction) relaxed up to 6 Å on each side of the interface, and the same atoms of each slab alone, for up to three pairs of endings. The values are those of the pair with the highest work of separation less the cost of its two cuts, which is the potential's less what the bare slabs gain in DFT. Band edges are those of the unstrained bulk crystals in HSE06, plus any spin–orbit shift from r²SCAN in VASP, lined up by the atoms' potentials in each slab's middle, and followed to the interface along any field there.", "check_against_measurements": {"summary": "The barriers were compared with published measurements on 249 pairs, whatever face was measured and with a pair's two barriers related by its measured gap, and were 0.45 eV off for electrons and 0.53 for holes (root mean square), with the largest misses on wide gaps. Their differences between two substrates under one metal beat predicting none, though for electrons only narrowly without the gaps of over 5 eV, but those between two metals on one substrate didn't: they were 0.44 eV off against 0.38, though 70% of those measured at 0.2 eV or more had the right sign. The works were compared with those of 62 pairs, mostly from liquid drops on ceramics or glass and then raised by 28% (the median by which the solid metals' calculated surface energies exceed their liquids' measured surface tensions), and were 0.76 J/m² too high on average, most of all on nitrides, SiC and diamond, and their differences were worse than predicting none (1.04 against 0.54 J/m²). The dipole is unchecked. Where two metals' barriers were calculated to differ by 0.65 eV or more, the measured difference was typically a third of that, so a ranking of metals is the calculation's, and may not hold in real contacts. The 25 electron barriers that were calculated at 0.6 eV or less, with 1.5 eV or more for holes, were 0.5 eV too low on average. About a fifth of the library was added after this comparison: most of its magnets, ordered alloys and semimetals, every crystal of over 24 atoms, and those with Pr, Nd or a noble gas. Eleven electron barriers with those metals, seven of them Cr's, were then 0.77 eV off, or 0.43 without Cr on BN, which was 2.2 eV too low. Three more were stopped unfinished.", "properties": {"electron barrier": {"bar": "missed, with an error in a change of substrate of 0.63 eV, against a bar of 0.40 and 1.31 for predicting no change", "least_change_taken_as_resolved": "0.65 eV"}, "hole barrier": {"bar": "missed, with an error in a change of substrate of 0.80 eV, against a bar of 0.40 and 1.71 for predicting no change", "least_change_taken_as_resolved": "0.8 eV"}}, "failed": {"a barrier's change between two metals on one substrate": "an error of 0.44 eV, against a bar of 0.40 and 0.38 for predicting no change", "work of separation": "an error in a change of 1.04 J/m², against a bar of 0.45 and 0.54 for predicting no change"}}, "known_limit": "Against measurements of liquid metals on crystals with a gap, this method's works of separation did worse than predicting no change. They are those of ideal, clean faces, and can be many times the measured ones, above all on diamond, SiC and nitrides.", "warnings": ["Nothing tests how far the two crystals would react in time, or whether this interface could be grown. Other faces, endings or oxygen contents can give very different values."], "substrate": {"formula": "ZnS", "space_group": "P6_3mc", "lattice_lengths_A": [3.796, 3.796, 12.425], "face": "(10-10)", "cells_in_the_ending": 1, "outer_planes_before_relaxing": "ZnS, Zn₂S₂ at 1.1 Å, ZnS at 2.2 Å", "on_the_relaxed_bare_face": "each element's outermost atom lies at a depth of 0.0 Å for S and 0.7 Å for Zn", "hse06_gap_eV": 3.44, "r2scan_rvv10_gap_without_spin_orbit_coupling_eV": 2.73, "spin_orbit_coupling_included": true, "bare_ionisation_energy_eV": 6.83, "bare_electron_affinity_eV": 3.39}, "film": {"formula": "TiAl", "space_group": "P4/mmm", "lattice_lengths_A": [2.806, 2.806, 4.061], "face": "(110)", "cells_in_the_ending": 1, "outer_planes_before_relaxing": "TiAl, TiAl at 2.0 Å", "on_the_relaxed_bare_face": "each element's outermost atom lies at a depth of 0.0 Å for Al and 0.0 Å for Ti", "note": "The lattice lengths are the unstrained crystal's, and the bare levels the strained film's.", "bare_work_function_eV": 4.21}, "fit": "3 cells of TiAl(110) on 1 of ZnS(10-10), with [1-10] along [1-210], in 47.2 Å² and 84 atoms; the film is strained by +2.0% and −4.3% in the plane and +1.4% along its normal", "values": {"electron_barrier_eV": 1.25, "hole_barrier_eV": 2.19, "work_of_separation_J_per_m2": 1.4, "shortest_distance_across_A": 2.42, "interface_dipole_eV": -0.43}, "standard_errors": {}, "definitions": {"electron_barrier_eV": "The substrate's conduction edge less the Fermi level.", "hole_barrier_eV": "The Fermi level less the substrate's valence edge.", "work_of_separation_J_per_m2": "The energy to part the interface into two relaxed slabs, with the film still strained.", "shortest_distance_across_A": "The shortest distance between an atom of the substrate and one of the film.", "interface_dipole_eV": "How far joining raises the film's levels against the substrate's, from where a common vacuum level puts them."}, "search": ["the learned potential PET-MAD, with D3's dispersion, relaxed 32 placings, and has a work of separation of 1.60 J/m² for this one", "ZnS ends, before relaxing and in one cell of its face, in ZnS, Zn₂S₂ at 1.1 Å, ZnS at 2.2 Å", "TiAl ends, before relaxing and in one cell of its face, in TiAl, TiAl at 2.0 Å", "this ZnS is the 4H polytype, with four planes of anions to a repeat", "TiAl's (110) is (100) on the fcc-like axes that are often used for it"], "other_endings": [], "bonding": "shortest distance across 2.42 Å (Al–Zn, the film's atom first); contacts within 1.17 times their covalent radii and 0.7 Å of both atoms' shortest: Al–Zn 2.1 per nm² at 2.42 Å, Ti–S 8.5 per nm² at 2.59–2.72 Å, Ti–Zn 10.6 per nm² at 2.95–3.19 Å", "structure": {"cell_A": [[3.796, 0.0, 0.0], [0.0, 12.425, 0.0], [0.0, 0.0, 44.8]], "symbols": "Zn S Zn Zn S S Zn S Zn S Zn Zn S S Zn S Zn S Zn Zn S S Zn S Zn S Zn Zn S S Zn S Zn S Zn Zn S S Zn S Zn S Zn Zn S S Zn S Ti Al Ti Al Ti Al Ti Al Ti Al Ti Al Ti Al Ti Al Ti Al Ti Al Ti Al Ti Al Ti Al Ti Al Ti Al Ti Al Ti Al Ti Al", "substrate_atoms": 48, "positions_from_the_learned_potential_A": [[3.8, 2.66, 7.86], [3.79, 0.62, 7.18], [1.89, 12.23, 8.25], [1.89, 6.01, 8.99], [1.9, 9.95, 8.32], [1.9, 3.84, 8.41], [3.79, 9.54, 9.46], [3.79, 7.03, 9.57], [1.9, 2.98, 10.7], [1.9, 0.69, 10.56], [3.79, 12.41, 11.71], [0.0, 6.2, 11.78], [3.8, 10.08, 11.74], [3.8, 3.87, 11.71], [1.9, 9.32, 12.82], [1.9, 6.99, 12.82], [0.0, 3.11, 13.91], [0.0, 0.78, 13.91], [1.9, 12.42, 15.01], [1.9, 6.21, 15.01], [1.9, 10.1, 15.01], [1.9, 3.89, 15.01], [3.8, 9.32, 16.11], [3.8, 6.99, 16.11], [1.9, 3.11, 17.2], [1.9, 0.78, 17.2], [0.0, 12.42, 18.3], [0.0, 6.21, 18.3], [0.0, 10.1, 18.3], [0.0, 3.89, 18.3], [1.9, 9.32, 19.39], [1.9, 6.99, 19.39], [0.0, 3.11, 20.49], [0.0, 0.78, 20.49], [1.9, 0.05, 21.65], [1.9, 6.19, 21.55], [1.9, 10.12, 21.56], [1.9, 3.88, 21.62], [0.0, 9.32, 22.59], [0.0, 6.99, 22.63], [1.9, 3.05, 23.79], [1.9, 0.78, 23.85], [3.8, 0.34, 25.28], [0.0, 6.01, 24.69], [0.01, 10.35, 24.72], [3.79, 3.73, 25.0], [1.9, 9.52, 25.68], [1.9, 7.05, 25.73], [1.9, 6.82, 37.62], [0.0, 4.74, 37.61], [0.0, 6.81, 35.63], [1.9, 4.74, 35.64], [1.9, 6.82, 33.62], [0.0, 4.74, 33.62], [0.0, 6.79, 31.67], [1.9, 4.7, 31.62], [1.9, 6.78, 29.72], [0.0, 4.7, 29.62], [3.8, 6.85, 27.63], [1.9, 4.76, 27.79], [1.9, 2.67, 37.62], [0.0, 0.6, 37.61], [0.0, 2.67, 35.63], [1.9, 0.6, 35.64], [1.9, 2.67, 33.62], [0.0, 0.6, 33.62], [0.0, 2.65, 31.62], [1.9, 0.63, 31.6], [1.9, 2.62, 29.51], [0.0, 0.61, 29.52], [0.0, 2.74, 27.38], [1.9, 0.56, 27.51], [1.9, 10.96, 37.62], [0.0, 8.88, 37.61], [0.0, 10.96, 35.63], [1.9, 8.89, 35.64], [1.9, 10.96, 33.62], [0.0, 8.89, 33.62], [0.0, 11.0, 31.65], [1.9, 8.9, 31.64], [1.9, 11.04, 29.64], [3.8, 8.91, 29.72], [3.8, 10.81, 27.48], [1.9, 8.88, 28.0]], "relaxed_positions_A": [[3.8, 2.66, 7.86], [3.79, 0.62, 7.18], [1.89, 12.23, 8.25], [1.89, 6.01, 8.99], [1.9, 9.95, 8.32], [1.9, 3.84, 8.41], [3.79, 9.54, 9.46], [3.79, 7.03, 9.57], [1.9, 2.98, 10.7], [1.9, 0.69, 10.56], [3.79, 12.41, 11.71], [0.0, 6.2, 11.78], [3.8, 10.08, 11.74], [3.8, 3.87, 11.71], [1.9, 9.32, 12.82], [1.9, 6.99, 12.82], [0.0, 3.11, 13.91], [0.0, 0.78, 13.91], [1.9, 12.42, 15.01], [1.9, 6.21, 15.01], [1.9, 10.1, 15.01], [1.9, 3.89, 15.01], [3.8, 9.32, 16.11], [3.8, 6.99, 16.11], [1.9, 3.11, 17.2], [1.9, 0.78, 17.2], [0.0, 12.42, 18.3], [0.0, 6.21, 18.3], [0.0, 10.1, 18.3], [0.0, 3.89, 18.3], [1.9, 9.32, 19.39], [1.9, 6.99, 19.39], [0.0, 3.11, 20.49], [0.0, 0.78, 20.49], [1.9, 0.04, 21.65], [1.9, 6.2, 21.55], [1.9, 10.12, 21.57], [1.9, 3.88, 21.6], [0.0, 9.34, 22.62], [0.0, 7.0, 22.62], [1.9, 3.01, 23.76], [1.9, 0.74, 23.85], [3.8, 0.39, 25.32], [0.0, 5.94, 24.66], [0.0, 10.35, 24.77], [3.8, 3.68, 24.95], [1.9, 9.4, 25.63], [1.9, 6.97, 25.69], [1.9, 6.83, 37.69], [-0.0, 4.76, 37.68], [0.0, 6.83, 35.7], [1.9, 4.76, 35.71], [1.9, 6.83, 33.69], [0.0, 4.76, 33.69], [0.0, 6.8, 31.72], [1.9, 4.71, 31.66], [1.9, 6.8, 29.76], [0.0, 4.73, 29.64], [3.8, 6.85, 27.63], [1.9, 4.8, 27.79], [1.9, 2.69, 37.69], [-0.0, 0.62, 37.68], [0.0, 2.69, 35.7], [1.9, 0.62, 35.71], [1.9, 2.69, 33.69], [0.0, 0.62, 33.69], [0.0, 2.65, 31.66], [1.9, 0.64, 31.63], [1.9, 2.63, 29.54], [0.0, 0.62, 29.53], [0.0, 2.82, 27.39], [1.9, 0.59, 27.52], [1.9, 10.97, 37.69], [-0.0, 8.9, 37.68], [0.0, 10.97, 35.7], [1.9, 8.9, 35.71], [1.9, 10.97, 33.69], [0.0, 8.9, 33.69], [0.0, 11.04, 31.7], [1.9, 8.93, 31.69], [1.9, 11.05, 29.64], [3.8, 8.94, 29.75], [3.8, 10.77, 27.45], [1.9, 8.87, 28.0]], "largest_force_eV_per_A": 0.027}, "run_times": ["structure search with the learned potential PET-MAD and D3 (84 atoms): 223 s on 16 vCPUs (AMD EPYC).", "r²SCAN+rVV10 potentials and edges of a bulk crystal in our DFT code (8 atoms): 7 s on 16 vCPUs (AMD EPYC).", "HSE06 band edges of a bulk crystal in our DFT code (8 atoms): 20 s on 16 vCPUs (Intel Xeon).", "r²SCAN+rVV10 relaxation of a slab in our DFT code, 3 runs (36 to 84 atoms): 33 to 451 s each on 16 vCPUs (AMD EPYC, Intel Xeon).", "r²SCAN+rVV10 single point of a slab in our DFT code, 3 runs (36 to 84 atoms): 45 to 250 s each on 16 vCPUs (Intel Xeon)."]}